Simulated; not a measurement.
{"material": "P4₂/mnm TaO₂(100) on Pbca HfO₂(011)", "family": "metals on semiconductors and insulators", "design": {"substrate": "HfO2 Pbca", "film": "TaO2", "fit": 1}, "method": "One abrupt interface between two stoichiometric slabs in vacuum, at 0 K, with the film strained to the substrate. Indices are on the axes of each space group's standard setting. Each crystal was relaxed beforehand in r²SCAN+rVV10 in VASP. The learned potential PET-MAD ranked its faces and endings, and with D3 chose the arrangement, and but for magnetic metals and some other magnets set the film's thinning and inner displacements and each slab's far face, which DFT holds as they are. r²SCAN+rVV10 in our DFT code (PAW, 480 eV, dipole correction) relaxed up to 6 Å on each side of the interface, and the same atoms of each slab alone, for up to three pairs of endings. The values are those of the pair with the highest work of separation less the cost of its two cuts, which is the potential's less what the bare slabs gain in DFT. Band edges are those of the unstrained bulk crystals in HSE06, plus any spin–orbit shift from r²SCAN in VASP, lined up by the atoms' potentials in each slab's middle, and followed to the interface along any field there.", "check_against_measurements": {"summary": "The barriers were compared with published measurements on 249 pairs, whatever face was measured and with a pair's two barriers related by its measured gap, and were 0.45 eV off for electrons and 0.53 for holes (root mean square), with the largest misses on wide gaps. Their differences between two substrates under one metal beat predicting none, though for electrons only narrowly without the gaps of over 5 eV, but those between two metals on one substrate didn't: they were 0.44 eV off against 0.38, though 70% of those measured at 0.2 eV or more had the right sign. The works were compared with those of 62 pairs, mostly from liquid drops on ceramics or glass and then raised by 28% (the median by which the solid metals' calculated surface energies exceed their liquids' measured surface tensions), and were 0.76 J/m² too high on average, most of all on nitrides, SiC and diamond, and their differences were worse than predicting none (1.04 against 0.54 J/m²). The dipole is unchecked. Where two metals' barriers were calculated to differ by 0.65 eV or more, the measured difference was typically a third of that, so a ranking of metals is the calculation's, and may not hold in real contacts. The 25 electron barriers that were calculated at 0.6 eV or less, with 1.5 eV or more for holes, were 0.5 eV too low on average. About a fifth of the library was added after this comparison: most of its magnets, ordered alloys and semimetals, every crystal of over 24 atoms, and those with Pr, Nd or a noble gas. Eleven electron barriers with those metals, seven of them Cr's, were then 0.77 eV off, or 0.43 without Cr on BN, which was 2.2 eV too low. Three more were stopped unfinished.", "properties": {"electron barrier": {"bar": "missed, with an error in a change of substrate of 0.63 eV, against a bar of 0.40 and 1.31 for predicting no change", "least_change_taken_as_resolved": "0.65 eV"}, "hole barrier": {"bar": "missed, with an error in a change of substrate of 0.80 eV, against a bar of 0.40 and 1.71 for predicting no change", "least_change_taken_as_resolved": "0.8 eV"}}, "failed": {"a barrier's change between two metals on one substrate": "an error of 0.44 eV, against a bar of 0.40 and 0.38 for predicting no change", "work of separation": "an error in a change of 1.04 J/m², against a bar of 0.45 and 0.54 for predicting no change"}}, "known_limit": "Against measurements of liquid metals on crystals with a gap, this method's works of separation did worse than predicting no change. They are those of ideal, clean faces, and can be many times the measured ones, above all on diamond, SiC and nitrides.", "warnings": ["Nothing tests how far the two crystals would react in time, or whether this interface could be grown. Other faces, endings or oxygen contents can give very different values."], "caution": "Some of these results are doubtful; see the notes after them.", "substrate": {"formula": "HfO2", "space_group": "Pbca", "lattice_lengths_A": [5.037, 9.968, 5.214], "face": "(011)", "cells_in_the_ending": 1, "outer_planes_before_relaxing": "HfO, HfO₂ at 0.4 Å, O₃ at 0.8 Å, HfO at 1.2 Å", "on_the_relaxed_bare_face": "each element's outermost atom lies at a depth of 0.0 Å for O and 0.7 Å for Hf", "hse06_gap_eV": 6.01, "r2scan_rvv10_gap_without_spin_orbit_coupling_eV": 4.88, "spin_orbit_coupling_included": true, "bare_ionisation_energy_eV": 7.66, "bare_electron_affinity_eV": 1.65}, "film": {"formula": "TaO2", "space_group": "P4_2/mnm", "lattice_lengths_A": [4.948, 4.948, 2.853], "face": "(100)", "cells_in_the_ending": 1, "outer_planes_before_relaxing": "O, Ta at 1.1 Å, O at 2.1 Å, O at 2.5 Å", "on_the_relaxed_bare_face": "each element's outermost atom lies at a depth of 0.0 Å for O and 1.4 Å for Ta", "note": "The lattice lengths are the unstrained crystal's, and the bare levels the strained film's.", "bare_work_function_eV": 4.84}, "fit": "4 cells of TaO₂(100) on 1 of HfO₂(011), with [010] along [100], in 56.7 Å² and 156 atoms; the film is strained by +1.8% and −1.4% in the plane and −0.5% along its normal", "values": {"electron_barrier_eV": 1.57, "hole_barrier_eV": 4.44, "work_of_separation_J_per_m2": 2.01, "shortest_distance_across_A": 1.95, "interface_dipole_eV": 1.61}, "standard_errors": {}, "definitions": {"electron_barrier_eV": "The substrate's conduction edge less the Fermi level.", "hole_barrier_eV": "The Fermi level less the substrate's valence edge.", "work_of_separation_J_per_m2": "The energy to part the interface into two relaxed slabs, with the film still strained.", "shortest_distance_across_A": "The shortest distance between an atom of the substrate and one of the film.", "interface_dipole_eV": "How far joining raises the film's levels against the substrate's, from where a common vacuum level puts them."}, "search": ["the learned potential PET-MAD, with D3's dispersion, relaxed 32 placings, and has a work of separation of 1.96 J/m² for this one", "HfO₂ ends, before relaxing and in one cell of its face, in HfO, HfO₂ at 0.4 Å, O₃ at 0.8 Å, HfO at 1.2 Å", "TaO₂ ends, before relaxing and in one cell of its face, in O, Ta at 1.1 Å, O at 2.1 Å, O at 2.5 Å"], "other_endings": [], "bonding": "shortest distance across 1.95 Å (Ta–O, the film's atom first); contacts within 1.17 times their covalent radii and 0.7 Å of both atoms' shortest: Ta–O 5.3 per nm² at 1.95–2.12 Å, O–Hf 7.1 per nm² at 1.97–2.44 Å", "structure": {"cell_A": [[5.037, 0.0, 0.0], [0.0, 11.249, 0.0], [0.0, 0.0, 44.8]], "symbols": "Hf O Hf O O O O O O Hf O Hf Hf O Hf O O O O O O Hf O Hf Hf O Hf O O O O O O Hf O Hf Hf O Hf O O O O O O Hf O Hf Hf O Hf O O O O O O Hf O Hf Hf O Hf O O O O O O Hf O Hf Hf O Hf O O O O O O Hf O Hf Hf O Hf O O O O O O Hf O Hf O Ta O O Ta O O Ta O O Ta O O Ta O O Ta O O Ta O O Ta O O Ta O O Ta O O Ta O O Ta O O Ta O O Ta O O Ta O O Ta O O Ta O O Ta O O Ta O O Ta O", "substrate_atoms": 96, "positions_from_the_learned_potential_A": [[4.28, 10.66, 7.78], [0.53, 0.67, 6.98], [1.38, 4.96, 7.69], [2.39, 6.56, 7.12], [2.56, 3.29, 7.77], [0.1, 3.3, 7.89], [2.68, 9.3, 8.06], [0.12, 8.84, 7.92], [4.64, 5.66, 8.33], [3.68, 7.47, 8.37], [3.07, 0.69, 8.7], [1.3, 1.78, 8.47], [3.85, 3.84, 9.36], [2.06, 5.07, 9.52], [1.35, 9.25, 9.67], [0.37, 11.08, 9.46], [0.03, 7.66, 10.13], [2.56, 7.58, 10.15], [0.06, 2.3, 10.23], [2.56, 2.43, 10.4], [3.1, 10.03, 10.66], [3.75, 0.72, 10.72], [4.47, 5.0, 11.0], [1.21, 6.14, 11.06], [3.83, 8.39, 11.75], [0.64, 9.46, 11.74], [1.23, 2.57, 12.07], [1.88, 4.49, 12.18], [2.51, 0.84, 12.38], [5.02, 0.79, 12.49], [2.51, 6.88, 12.6], [5.02, 6.82, 12.71], [4.37, 3.17, 12.92], [3.75, 5.11, 13.0], [3.18, 9.52, 13.3], [1.29, 10.56, 13.33], [3.75, 1.52, 14.07], [1.86, 2.56, 14.09], [1.29, 6.97, 14.39], [0.66, 8.91, 14.47], [0.01, 5.26, 14.69], [2.53, 5.2, 14.8], [0.01, 0.05, 14.91], [2.53, 11.24, 15.02], [3.18, 7.59, 15.23], [3.81, 9.52, 15.31], [4.37, 2.69, 15.61], [1.23, 3.73, 15.64], [3.81, 5.94, 16.38], [0.66, 6.98, 16.4], [1.23, 0.14, 16.7], [1.86, 2.08, 16.78], [2.51, 9.67, 17.0], [5.02, 9.62, 17.11], [2.51, 4.47, 17.22], [5.02, 4.41, 17.33], [4.37, 0.75, 17.54], [3.75, 2.69, 17.62], [3.18, 7.11, 17.92], [1.29, 8.15, 17.95], [3.75, 10.35, 18.69], [1.86, 0.14, 18.71], [1.29, 4.56, 19.01], [0.66, 6.49, 19.09], [0.01, 2.84, 19.31], [2.53, 2.78, 19.42], [0.01, 8.88, 19.53], [2.55, 8.79, 19.68], [3.11, 5.19, 19.97], [3.84, 7.09, 19.89], [4.39, 0.19, 20.31], [1.21, 1.3, 20.24], [3.79, 3.53, 21.02], [0.6, 4.6, 21.02], [1.27, 8.95, 21.29], [1.88, 10.89, 21.35], [2.59, 7.25, 21.71], [0.02, 7.29, 21.64], [2.46, 2.11, 21.91], [4.98, 2.0, 21.95], [4.61, 9.66, 22.63], [3.66, 0.35, 22.31], [3.28, 4.76, 22.68], [1.38, 5.69, 22.46], [3.78, 7.87, 23.32], [1.98, 8.96, 23.31], [1.18, 2.04, 23.68], [0.77, 4.05, 23.61], [4.83, 0.59, 24.01], [2.29, 0.36, 23.87], [0.26, 6.61, 23.93], [2.92, 6.48, 24.81], [3.14, 3.39, 25.18], [4.28, 4.91, 24.6], [4.08, 9.27, 25.33], [0.83, 10.15, 24.43], [2.38, 2.48, 37.82], [2.03, 1.07, 36.53], [0.78, 2.48, 35.76], [3.44, 1.06, 35.24], [4.56, 2.47, 34.14], [0.68, 1.06, 33.15], [3.15, 2.48, 32.78], [2.06, 1.07, 31.69], [0.87, 2.47, 30.79], [3.47, 1.02, 30.22], [4.55, 2.66, 29.39], [0.67, 1.14, 28.56], [3.25, 2.51, 27.91], [1.95, 1.15, 27.23], [0.96, 2.17, 25.81], [2.38, 5.29, 37.82], [2.03, 3.88, 36.53], [0.78, 5.29, 35.76], [3.44, 3.88, 35.24], [4.56, 5.28, 34.14], [0.68, 3.87, 33.15], [3.15, 5.29, 32.78], [2.06, 3.88, 31.69], [0.91, 5.3, 30.63], [3.37, 4.03, 30.26], [4.56, 5.28, 29.17], [0.7, 3.81, 28.26], [3.17, 5.24, 27.53], [2.05, 3.68, 26.75], [0.76, 5.15, 26.05], [2.38, 8.1, 37.82], [2.03, 6.7, 36.53], [0.78, 8.1, 35.76], [3.44, 6.69, 35.24], [4.56, 8.09, 34.14], [0.68, 6.69, 33.15], [3.15, 8.1, 32.78], [2.06, 6.69, 31.69], [0.94, 8.09, 30.7], [3.49, 6.71, 30.22], [4.65, 8.16, 29.15], [0.7, 6.71, 28.15], [3.3, 7.72, 27.67], [1.93, 6.63, 26.61], [1.51, 8.36, 25.96], [2.38, 10.91, 37.82], [2.03, 9.51, 36.53], [0.78, 10.91, 35.76], [3.44, 9.5, 35.24], [4.56, 10.91, 34.14], [0.68, 9.5, 33.15], [3.15, 10.91, 32.78], [2.06, 9.51, 31.69], [0.9, 10.91, 30.75], [3.5, 9.48, 30.34], [4.62, 10.73, 29.22], [1.01, 9.53, 28.43], [3.57, 11.22, 27.57], [2.96, 9.47, 26.86], [1.57, 10.79, 26.2]], "relaxed_positions_A": [[4.28, 10.66, 7.78], [0.53, 0.67, 6.98], [1.38, 4.96, 7.69], [2.39, 6.56, 7.12], [2.56, 3.29, 7.77], [0.1, 3.3, 7.89], [2.68, 9.3, 8.06], [0.12, 8.84, 7.92], [4.64, 5.66, 8.33], [3.68, 7.47, 8.37], [3.07, 0.69, 8.7], [1.3, 1.78, 8.47], [3.85, 3.84, 9.36], [2.06, 5.07, 9.52], [1.35, 9.25, 9.67], [0.37, 11.08, 9.46], [0.03, 7.66, 10.13], [2.56, 7.58, 10.15], [0.06, 2.3, 10.23], [2.56, 2.43, 10.4], [3.1, 10.03, 10.66], [3.75, 0.72, 10.72], [4.47, 5.0, 11.0], [1.21, 6.14, 11.06], [3.83, 8.39, 11.75], [0.64, 9.46, 11.74], [1.23, 2.57, 12.07], [1.88, 4.49, 12.18], [2.51, 0.84, 12.38], [5.02, 0.79, 12.49], [2.51, 6.88, 12.6], [5.02, 6.82, 12.71], [4.37, 3.17, 12.92], [3.75, 5.11, 13.0], [3.18, 9.52, 13.3], [1.29, 10.56, 13.33], [3.75, 1.52, 14.07], [1.86, 2.56, 14.09], [1.29, 6.97, 14.39], [0.66, 8.91, 14.47], [0.01, 5.26, 14.69], [2.53, 5.2, 14.8], [0.01, 0.05, 14.91], [2.53, 11.24, 15.02], [3.18, 7.59, 15.23], [3.81, 9.52, 15.31], [4.37, 2.69, 15.61], [1.23, 3.73, 15.64], [3.81, 5.94, 16.38], [0.66, 6.98, 16.4], [1.23, 0.14, 16.7], [1.86, 2.08, 16.78], [2.51, 9.67, 17.0], [5.02, 9.62, 17.11], [2.51, 4.47, 17.22], [5.02, 4.41, 17.33], [4.37, 0.75, 17.54], [3.75, 2.69, 17.62], [3.18, 7.11, 17.92], [1.29, 8.15, 17.95], [3.75, 10.35, 18.69], [1.86, 0.14, 18.71], [1.29, 4.56, 19.01], [0.66, 6.49, 19.09], [0.01, 2.84, 19.31], [2.53, 2.78, 19.42], [0.01, 8.88, 19.53], [2.54, 8.78, 19.66], [3.14, 5.18, 19.91], [3.84, 7.1, 19.94], [4.37, 0.21, 20.28], [1.21, 1.3, 20.27], [3.79, 3.53, 21.04], [0.64, 4.59, 21.0], [1.26, 8.94, 21.32], [1.88, 10.88, 21.32], [2.6, 7.27, 21.72], [0.03, 7.26, 21.63], [2.46, 2.11, 21.88], [4.99, 1.98, 21.95], [4.56, 9.65, 22.56], [3.65, 0.34, 22.32], [3.29, 4.74, 22.63], [1.39, 5.69, 22.49], [3.75, 7.91, 23.42], [1.91, 8.94, 23.32], [1.17, 2.01, 23.72], [0.75, 4.04, 23.58], [4.8, 0.58, 24.03], [2.27, 0.34, 23.81], [0.21, 6.58, 23.92], [2.85, 6.4, 24.7], [3.16, 3.3, 25.12], [4.29, 4.88, 24.62], [4.01, 9.19, 25.24], [0.77, 10.11, 24.49], [2.53, 2.39, 37.77], [2.18, 0.98, 36.48], [0.92, 2.39, 35.71], [3.59, 0.97, 35.2], [4.71, 2.38, 34.1], [0.83, 0.97, 33.11], [3.3, 2.39, 32.74], [2.21, 0.98, 31.65], [0.95, 2.39, 30.77], [3.58, 0.88, 30.19], [4.63, 2.53, 29.39], [0.78, 1.07, 28.5], [3.34, 2.49, 27.85], [2.03, 1.16, 27.16], [0.99, 2.17, 25.79], [2.53, 5.2, 37.77], [2.18, 3.79, 36.48], [0.92, 5.2, 35.71], [3.59, 3.79, 35.2], [4.71, 5.19, 34.1], [0.83, 3.78, 33.11], [3.3, 5.2, 32.74], [2.21, 3.79, 31.65], [1.01, 5.23, 30.59], [3.44, 4.05, 30.17], [4.71, 5.21, 29.17], [0.78, 3.7, 28.25], [3.32, 5.2, 27.42], [2.11, 3.7, 26.71], [0.76, 5.11, 26.03], [2.53, 8.01, 37.77], [2.18, 6.61, 36.48], [0.92, 8.01, 35.71], [3.59, 6.6, 35.2], [4.71, 8.0, 34.1], [0.83, 6.6, 33.11], [3.3, 8.01, 32.74], [2.21, 6.6, 31.65], [1.08, 8.0, 30.64], [3.62, 6.64, 30.2], [4.78, 8.11, 29.12], [0.83, 6.61, 28.14], [3.37, 7.65, 27.65], [2.0, 6.57, 26.59], [1.51, 8.28, 25.92], [2.53, 10.82, 37.77], [2.18, 9.42, 36.48], [0.92, 10.82, 35.71], [3.59, 9.41, 35.2], [4.71, 10.82, 34.1], [0.83, 9.41, 33.11], [3.3, 10.82, 32.74], [2.21, 9.42, 31.65], [1.05, 10.81, 30.69], [3.6, 9.38, 30.28], [4.77, 10.64, 29.18], [1.26, 9.45, 28.28], [3.6, 11.16, 27.57], [2.85, 9.41, 27.0], [1.61, 10.8, 26.13]], "largest_force_eV_per_A": 0.077}, "notes_on_the_results": {"warnings": ["The crystals have begun to react or mix, and the values include that. These atoms have lost at least half of their shortest bonds to their own crystal, and are bonded to the other: 1 O of HfO₂ (from Hf to Ta)."]}, "run_times": ["structure search with the learned potential PET-MAD and D3 (156 atoms): 347 s on 16 vCPUs (AMD EPYC).", "r²SCAN+rVV10 potentials and edges of a bulk crystal in our DFT code (24 atoms): 12 s on 16 vCPUs (Intel Xeon).", "HSE06 band edges of a bulk crystal in our DFT code (24 atoms): 25 s on 60 vCPUs (AMD EPYC).", "r²SCAN+rVV10 relaxation of a slab in our DFT code, 3 runs (60 to 156 atoms): 88 to 1,708 s each on 16 vCPUs (AMD EPYC).", "r²SCAN+rVV10 single point of a slab in our DFT code, 3 runs (60 to 156 atoms): 52 to 479 s each on 16 vCPUs (AMD EPYC, Intel Xeon)."]}